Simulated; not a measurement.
{"material": "Fm-3m Ir₂P(100) on P2₁/m HfS₃(001)", "family": "metals on semiconductors and insulators", "design": {"substrate": "HfS3", "film": "Ir2P", "fit": 1}, "method": "One abrupt interface between two stoichiometric slabs in vacuum, at 0 K, with the film strained to the substrate. Indices are on the axes of each space group's standard setting. Each crystal was relaxed beforehand in r²SCAN+rVV10 in VASP. The learned potential PET-MAD ranked its faces and endings, and with D3 chose the arrangement, and but for magnetic metals and some other magnets set the film's thinning and inner displacements and each slab's far face, which DFT holds as they are. r²SCAN+rVV10 in our DFT code (PAW, 480 eV, dipole correction) relaxed up to 6 Å on each side of the interface, and the same atoms of each slab alone, for up to three pairs of endings. The values are those of the pair with the highest work of separation less the cost of its two cuts, which is the potential's less what the bare slabs gain in DFT. Band edges are those of the unstrained bulk crystals in HSE06, plus any spin–orbit shift from r²SCAN in VASP, lined up by the atoms' potentials in each slab's middle, and followed to the interface along any field there.", "check_against_measurements": {"summary": "The barriers were compared with published measurements on 249 pairs, whatever face was measured and with a pair's two barriers related by its measured gap, and were 0.45 eV off for electrons and 0.53 for holes (root mean square), with the largest misses on wide gaps. Their differences between two substrates under one metal beat predicting none, though for electrons only narrowly without the gaps of over 5 eV, but those between two metals on one substrate didn't: they were 0.44 eV off against 0.38, though 70% of those measured at 0.2 eV or more had the right sign. The works were compared with those of 62 pairs, mostly from liquid drops on ceramics or glass and then raised by 28% (the median by which the solid metals' calculated surface energies exceed their liquids' measured surface tensions), and were 0.76 J/m² too high on average, most of all on nitrides, SiC and diamond, and their differences were worse than predicting none (1.04 against 0.54 J/m²). The dipole is unchecked. Where two metals' barriers were calculated to differ by 0.65 eV or more, the measured difference was typically a third of that, so a ranking of metals is the calculation's, and may not hold in real contacts. The 25 electron barriers that were calculated at 0.6 eV or less, with 1.5 eV or more for holes, were 0.5 eV too low on average. About a fifth of the library was added after this comparison: most of its magnets, ordered alloys and semimetals, every crystal of over 24 atoms, and those with Pr, Nd or a noble gas. Eleven electron barriers with those metals, seven of them Cr's, were then 0.77 eV off, or 0.43 without Cr on BN, which was 2.2 eV too low. Three more were stopped unfinished.", "properties": {"electron barrier": {"bar": "missed, with an error in a change of substrate of 0.63 eV, against a bar of 0.40 and 1.31 for predicting no change", "least_change_taken_as_resolved": "0.65 eV"}, "hole barrier": {"bar": "missed, with an error in a change of substrate of 0.80 eV, against a bar of 0.40 and 1.71 for predicting no change", "least_change_taken_as_resolved": "0.8 eV"}}, "failed": {"a barrier's change between two metals on one substrate": "an error of 0.44 eV, against a bar of 0.40 and 0.38 for predicting no change", "work of separation": "an error in a change of 1.04 J/m², against a bar of 0.45 and 0.54 for predicting no change"}}, "known_limit": "Against measurements of liquid metals on crystals with a gap, this method's works of separation did worse than predicting no change. They are those of ideal, clean faces, and can be many times the measured ones, above all on diamond, SiC and nitrides.", "warnings": ["Nothing tests how far the two crystals would react in time, or whether this interface could be grown. Other faces, endings or oxygen contents can give very different values."], "substrate": {"formula": "HfS3", "space_group": "P2_1/m", "lattice_lengths_A": [5.096, 3.591, 8.996], "face": "(001)", "cells_in_the_ending": 1, "outer_planes_before_relaxing": "S₂, Hf at 1.6 Å, S at 2.5 Å", "on_the_relaxed_bare_face": "each element's outermost atom lies at a depth of 0.0 Å for S and 1.6 Å for Hf", "hse06_gap_eV": 1.94, "r2scan_rvv10_gap_without_spin_orbit_coupling_eV": 1.41, "spin_orbit_coupling_included": true, "bare_ionisation_energy_eV": 6.54, "bare_electron_affinity_eV": 4.6}, "film": {"formula": "Ir2P", "space_group": "Fm-3m", "lattice_lengths_A": [5.531, 5.531, 5.531], "face": "(100)", "cells_in_the_ending": 1, "outer_planes_before_relaxing": "Ir₂, P at 1.4 Å, Ir₂ at 2.8 Å", "on_the_relaxed_bare_face": "each element's outermost atom lies at a depth of 0.0 Å for Ir and 1.1 Å for P", "note": "The lattice lengths are the unstrained crystal's, and the bare levels the strained film's.", "bare_work_function_eV": 5.34}, "fit": "6 cells of Ir₂P(100) on 5 of HfS₃(001), with [01-3] along [120], in 91.5 Å² and 210 atoms; the film is strained by +2.6% and −2.9% in the plane and +0.3% along its normal", "values": {"electron_barrier_eV": 0.51, "hole_barrier_eV": 1.43, "work_of_separation_J_per_m2": 1.86, "shortest_distance_across_A": 2.29, "interface_dipole_eV": 0.23}, "standard_errors": {}, "definitions": {"electron_barrier_eV": "The substrate's conduction edge less the Fermi level.", "hole_barrier_eV": "The Fermi level less the substrate's valence edge.", "work_of_separation_J_per_m2": "The energy to part the interface into two relaxed slabs, with the film still strained.", "shortest_distance_across_A": "The shortest distance between an atom of the substrate and one of the film.", "interface_dipole_eV": "How far joining raises the film's levels against the substrate's, from where a common vacuum level puts them."}, "search": ["the learned potential PET-MAD, with D3's dispersion, relaxed 32 placings of 2 pairs of endings, and has a work of separation of 2.00 J/m² for this one", "HfS₃ ends, before relaxing and in one cell of its face, in S₂, Hf at 1.6 Å, S at 2.5 Å", "Ir₂P ends, before relaxing and in one cell of its face, in Ir₂, P at 1.4 Å, Ir₂ at 2.8 Å"], "other_endings": [], "bonding": "shortest distance across 2.29 Å (Ir–S, the film's atom first); contacts within 1.17 times their covalent radii and 0.7 Å of both atoms' shortest: Ir–S 13.1 per nm² at 2.29–2.70 Å", "structure": {"cell_A": [[-7.182, 5.096, 0.0], [-3.591, -10.191, 0.0], [0.0, 0.0, 51.2]], "symbols": "S S Hf S S Hf S S S S Hf S S Hf S S S S Hf S S Hf S S S S Hf S S Hf S S S S Hf S S Hf S S S S Hf S S Hf S S S S Hf S S Hf S S S S Hf S S Hf S S S S Hf S S Hf S S S S Hf S S Hf S S S S Hf S S Hf S S S S Hf S S Hf S S S S Hf S S Hf S S S S Hf S S Hf S S S S Hf S S Hf S S P Ir Ir P Ir Ir P Ir Ir P Ir Ir P Ir Ir P Ir Ir P Ir Ir P Ir Ir P Ir Ir P Ir Ir P Ir Ir P Ir Ir P Ir Ir P Ir Ir P Ir Ir P Ir Ir P Ir Ir P Ir Ir P Ir Ir P Ir Ir P Ir Ir P Ir Ir P Ir Ir P Ir Ir P Ir Ir P Ir Ir P Ir Ir P Ir Ir P Ir Ir P Ir Ir", "substrate_atoms": 120, "positions_from_the_learned_potential_A": [[-6.28, -0.16, 6.55], [-6.29, -3.18, 6.56], [-4.49, -4.22, 8.11], [-4.49, -1.67, 9.01], [-6.29, -4.22, 9.96], [-6.28, -1.67, 10.86], [-4.49, -2.72, 12.4], [-4.49, -0.64, 12.42], [-6.28, -4.07, 15.46], [-6.28, -2.0, 15.47], [-4.49, -3.04, 17.02], [-4.49, -0.49, 17.92], [-6.28, -3.04, 18.87], [-6.28, -0.49, 19.77], [-4.49, -1.54, 21.32], [-4.49, -4.56, 21.34], [-6.28, -2.89, 24.38], [-6.28, -0.82, 24.39], [-4.49, -1.86, 25.94], [-4.53, -4.41, 26.81], [-6.27, -1.86, 27.77], [-6.29, -4.45, 28.69], [-4.55, -0.58, 30.25], [-4.36, -3.24, 30.13], [-9.87, -5.25, 6.55], [-6.29, 1.92, 6.56], [-4.49, 0.88, 8.11], [-8.08, -6.77, 9.01], [-6.29, 0.87, 9.96], [-6.28, 3.42, 10.86], [-4.49, 2.38, 12.4], [-8.08, -5.74, 12.42], [-6.28, 1.02, 15.46], [-6.28, 3.1, 15.47], [-4.49, 2.05, 17.02], [-8.08, -5.59, 17.92], [-6.28, 2.05, 18.87], [-9.87, -5.59, 19.77], [-8.08, -6.63, 21.32], [-4.49, 0.54, 21.34], [-6.28, 2.2, 24.38], [-6.28, 4.28, 24.39], [-8.08, -6.96, 25.94], [-4.41, 0.7, 26.94], [-6.29, 3.23, 27.75], [-6.27, 0.7, 28.67], [-8.08, -5.9, 30.21], [-4.7, 2.1, 30.16], [-2.69, -0.16, 6.55], [-2.7, -3.18, 6.56], [-8.08, 0.88, 8.11], [-0.9, -1.67, 9.01], [-2.69, -4.22, 9.96], [-2.69, -1.67, 10.86], [-8.08, 2.38, 12.4], [-0.9, -0.64, 12.42], [-2.69, -4.07, 15.46], [-2.69, -2.0, 15.47], [-8.08, 2.05, 17.02], [-0.9, -0.49, 17.92], [-2.69, -3.04, 18.87], [-2.69, -0.49, 19.77], [-0.9, -1.54, 21.32], [-8.08, 0.54, 21.34], [-2.69, -2.89, 24.38], [-2.69, -0.82, 24.39], [-0.9, -1.86, 25.94], [-8.05, 0.69, 26.82], [-2.69, -1.86, 27.77], [-2.71, -4.41, 28.58], [-0.84, -0.68, 30.11], [-8.13, 1.78, 30.11], [-6.28, -5.25, 6.55], [-6.29, -8.27, 6.56], [-4.49, -9.31, 8.11], [-4.49, -6.77, 9.01], [-2.69, 0.87, 9.96], [-6.28, -6.77, 10.86], [-4.49, -7.81, 12.4], [-4.49, -5.74, 12.42], [-2.69, 1.02, 15.46], [-6.28, -7.09, 15.47], [-4.49, -8.14, 17.02], [-4.49, -5.59, 17.92], [-6.28, -8.14, 18.87], [-6.28, -5.59, 19.77], [-4.49, -6.63, 21.32], [-0.9, 0.54, 21.34], [-6.28, -7.99, 24.38], [-6.28, -5.92, 24.39], [-4.49, -6.96, 25.94], [-4.52, -9.49, 26.98], [-6.27, -6.97, 27.81], [-2.68, 0.74, 28.95], [-4.5, -5.46, 30.21], [-4.4, -7.98, 30.29], [-2.69, -5.25, 6.55], [-9.88, -3.18, 6.56], [-8.08, -4.22, 8.11], [-8.08, -1.67, 9.01], [-9.88, -4.22, 9.96], [-2.69, -6.77, 10.86], [-8.08, -2.72, 12.4], [-8.08, -0.64, 12.42], [-9.87, -4.07, 15.46], [-2.69, -7.09, 15.47], [-8.08, -3.04, 17.02], [-8.08, -0.49, 17.92], [-9.87, -3.04, 18.87], [-2.69, -5.59, 19.77], [-8.08, -1.54, 21.32], [-8.08, -4.56, 21.34], [-9.87, -2.89, 24.38], [-2.69, -5.92, 24.39], [-8.08, -1.86, 25.94], [-8.12, -4.44, 26.9], [-2.7, -6.96, 27.77], [-9.88, -4.43, 28.83], [-8.19, -0.46, 30.1], [-7.95, -3.23, 30.1], [-3.77, 1.92, 44.65], [-5.56, 1.08, 43.41], [-8.25, -6.57, 43.38], [-6.46, -5.72, 42.01], [-8.26, -6.57, 40.63], [-5.56, -7.42, 40.62], [-3.77, 1.93, 39.26], [-5.56, -7.42, 37.88], [-8.26, -6.57, 37.86], [-6.46, -5.72, 36.5], [-8.24, -6.53, 35.14], [-5.58, 1.13, 35.11], [-3.76, 1.99, 33.79], [-5.53, -8.01, 32.39], [-7.71, -6.0, 32.49], [-5.56, -3.17, 44.65], [-7.35, -4.02, 43.41], [-6.46, -1.47, 43.38], [-4.66, -0.62, 42.01], [-6.46, -1.47, 40.63], [-3.77, -2.32, 40.62], [-5.56, -3.17, 39.26], [-3.77, -2.32, 37.88], [-6.46, -1.47, 37.86], [-4.66, -0.62, 36.49], [-6.42, -1.45, 35.1], [-7.4, -4.0, 35.06], [-5.6, -3.23, 33.75], [-3.85, -2.77, 32.41], [-5.93, -1.07, 32.41], [-7.36, 0.22, 44.65], [-9.15, -0.62, 43.41], [-8.25, 1.92, 43.38], [-6.46, 2.78, 42.01], [-8.26, 1.93, 40.63], [-5.56, 1.08, 40.62], [-7.36, 0.23, 39.26], [-5.56, 1.08, 37.88], [-8.26, 1.93, 37.86], [-6.48, 2.79, 36.51], [-8.28, 1.94, 35.14], [-9.12, -0.62, 35.08], [-7.27, 0.34, 33.76], [-5.45, 1.64, 32.37], [-8.22, 1.94, 32.42], [-1.97, -1.47, 44.65], [-3.76, -2.32, 43.41], [-2.87, 0.23, 43.38], [-4.66, -9.11, 42.01], [-2.87, 0.23, 40.63], [-7.36, 4.47, 40.62], [-1.97, -1.47, 39.26], [-7.36, 4.47, 37.88], [-2.87, 0.23, 37.86], [-4.67, -9.12, 36.49], [-2.92, 0.21, 35.07], [-3.79, -2.36, 35.12], [-2.13, -1.56, 33.7], [-0.71, -0.38, 32.37], [-3.43, -0.08, 32.28], [-9.15, -4.87, 44.65], [-7.35, 4.47, 43.41], [-10.05, -3.17, 43.38], [-8.25, -2.32, 42.01], [-10.05, -3.17, 40.63], [-7.36, -4.02, 40.62], [-9.16, -4.87, 39.26], [-7.36, -4.02, 37.88], [-10.05, -3.17, 37.86], [-8.24, -2.32, 36.48], [-10.04, -3.17, 35.12], [-7.4, 4.48, 35.09], [-9.32, -4.91, 33.67], [-7.46, -3.3, 32.34], [-2.94, -8.24, 32.4], [-3.77, -6.57, 44.65], [-5.56, -7.42, 43.41], [-4.66, -4.87, 43.38], [-2.87, -4.02, 42.01], [-4.67, -4.87, 40.63], [-9.15, -0.62, 40.62], [-3.77, -6.57, 39.26], [-9.16, -0.62, 37.88], [-4.67, -4.87, 37.86], [-2.87, -4.03, 36.51], [-4.69, -4.89, 35.15], [-5.53, -7.45, 35.1], [-3.67, -6.53, 33.74], [-8.66, -0.81, 32.35], [-5.07, -5.27, 32.48]], "relaxed_positions_A": [[-6.28, -0.16, 6.55], [-6.29, -3.18, 6.56], [-4.49, -4.22, 8.11], [-4.49, -1.67, 9.01], [-6.29, -4.22, 9.96], [-6.28, -1.67, 10.86], [-4.49, -2.72, 12.4], [-4.49, -0.64, 12.42], [-6.28, -4.07, 15.46], [-6.28, -2.0, 15.47], [-4.49, -3.04, 17.02], [-4.49, -0.49, 17.92], [-6.28, -3.04, 18.87], [-6.28, -0.49, 19.77], [-4.49, -1.54, 21.32], [-4.49, -4.56, 21.34], [-6.28, -2.89, 24.38], [-6.28, -0.82, 24.39], [-4.49, -1.86, 25.94], [-4.53, -4.41, 26.82], [-6.27, -1.87, 27.77], [-6.3, -4.44, 28.71], [-4.56, -0.62, 30.25], [-4.34, -3.21, 30.12], [-9.87, -5.25, 6.55], [-6.29, 1.92, 6.56], [-4.49, 0.88, 8.11], [-8.08, -6.77, 9.01], [-6.29, 0.87, 9.96], [-6.28, 3.42, 10.86], [-4.49, 2.38, 12.4], [-8.08, -5.74, 12.42], [-6.28, 1.02, 15.46], [-6.28, 3.1, 15.47], [-4.49, 2.05, 17.02], [-8.08, -5.59, 17.92], [-6.28, 2.05, 18.87], [-9.87, -5.59, 19.77], [-8.08, -6.63, 21.32], [-4.49, 0.54, 21.34], [-6.28, 2.2, 24.38], [-6.28, 4.28, 24.39], [-8.08, -6.96, 25.94], [-4.43, 0.69, 26.93], [-6.29, 3.23, 27.75], [-6.27, 0.69, 28.71], [-8.07, -5.88, 30.17], [-4.67, 2.09, 30.14], [-2.69, -0.16, 6.55], [-2.7, -3.18, 6.56], [-8.08, 0.88, 8.11], [-0.9, -1.67, 9.01], [-2.69, -4.22, 9.96], [-2.69, -1.67, 10.86], [-8.08, 2.38, 12.4], [-0.9, -0.64, 12.42], [-2.69, -4.07, 15.46], [-2.69, -2.0, 15.47], [-8.08, 2.05, 17.02], [-0.9, -0.49, 17.92], [-2.69, -3.04, 18.87], [-2.69, -0.49, 19.77], [-0.9, -1.54, 21.32], [-8.08, 0.54, 21.34], [-2.69, -2.89, 24.38], [-2.69, -0.82, 24.39], [-0.9, -1.86, 25.94], [-8.04, 0.68, 26.83], [-2.69, -1.85, 27.76], [-2.7, -4.41, 28.6], [-0.84, -0.68, 30.12], [-8.11, 1.85, 30.11], [-6.28, -5.25, 6.55], [-6.29, -8.27, 6.56], [-4.49, -9.31, 8.11], [-4.49, -6.77, 9.01], [-2.69, 0.87, 9.96], [-6.28, -6.77, 10.86], [-4.49, -7.81, 12.4], [-4.49, -5.74, 12.42], [-2.69, 1.02, 15.46], [-6.28, -7.09, 15.47], [-4.49, -8.14, 17.02], [-4.49, -5.59, 17.92], [-6.28, -8.14, 18.87], [-6.28, -5.59, 19.77], [-4.49, -6.63, 21.32], [-0.9, 0.54, 21.34], [-6.28, -7.99, 24.38], [-6.28, -5.92, 24.39], [-4.49, -6.96, 25.94], [-4.51, -9.49, 26.97], [-6.28, -6.97, 27.79], [-2.69, 0.72, 28.93], [-4.5, -5.5, 30.17], [-4.48, -8.0, 30.25], [-2.69, -5.25, 6.55], [-9.88, -3.18, 6.56], [-8.08, -4.22, 8.11], [-8.08, -1.67, 9.01], [-9.88, -4.22, 9.96], [-2.69, -6.77, 10.86], [-8.08, -2.72, 12.4], [-8.08, -0.64, 12.42], [-9.87, -4.07, 15.46], [-2.69, -7.09, 15.47], [-8.08, -3.04, 17.02], [-8.08, -0.49, 17.92], [-9.87, -3.04, 18.87], [-2.69, -5.59, 19.77], [-8.08, -1.54, 21.32], [-8.08, -4.56, 21.34], [-9.87, -2.89, 24.38], [-2.69, -5.92, 24.39], [-8.08, -1.86, 25.94], [-8.13, -4.43, 26.9], [-2.71, -6.96, 27.77], [-9.89, -4.42, 28.85], [-8.2, -0.53, 30.1], [-7.98, -3.19, 30.13], [-3.71, 1.92, 44.66], [-5.5, 1.07, 43.42], [-8.2, -6.58, 43.39], [-6.4, -5.73, 42.02], [-8.2, -6.58, 40.64], [-5.51, -7.42, 40.63], [-3.71, 1.92, 39.27], [-5.51, -7.42, 37.89], [-8.2, -6.57, 37.88], [-6.4, -5.72, 36.51], [-8.16, -6.52, 35.14], [-5.52, 1.14, 35.11], [-3.68, 2.0, 33.81], [-5.47, -7.94, 32.4], [-7.72, -6.05, 32.47], [-5.51, -3.18, 44.66], [-7.3, -4.03, 43.42], [-6.4, -1.48, 43.39], [-4.61, -0.63, 42.02], [-6.4, -1.48, 40.64], [-3.71, -2.33, 40.63], [-5.51, -3.18, 39.27], [-3.71, -2.33, 37.89], [-6.41, -1.48, 37.88], [-4.6, -0.62, 36.49], [-6.35, -1.44, 35.1], [-7.34, -3.98, 35.06], [-5.52, -3.23, 33.77], [-3.77, -2.75, 32.39], [-5.88, -1.07, 32.37], [-7.3, 0.22, 44.66], [-9.09, -0.63, 43.42], [-8.2, 1.92, 43.39], [-6.4, 2.77, 42.02], [-8.2, 1.92, 40.64], [-5.51, 1.07, 40.63], [-7.3, 0.22, 39.27], [-5.51, 1.07, 37.89], [-8.2, 1.92, 37.88], [-6.42, 2.79, 36.51], [-8.22, 1.95, 35.12], [-9.07, -0.63, 35.08], [-7.18, 0.33, 33.76], [-5.38, 1.67, 32.36], [-8.16, 1.93, 32.4], [-1.91, -1.48, 44.66], [-3.71, -2.33, 43.42], [-2.81, 0.22, 43.39], [-4.61, -9.12, 42.02], [-2.81, 0.22, 40.64], [-7.3, 4.47, 40.63], [-1.92, -1.48, 39.27], [-7.3, 4.47, 37.89], [-2.82, 0.22, 37.88], [-4.61, -9.13, 36.5], [-2.86, 0.19, 35.05], [-3.72, -2.38, 35.13], [-2.09, -1.57, 33.68], [-0.58, -0.46, 32.38], [-3.33, -0.04, 32.23], [-9.1, -4.88, 44.66], [-7.3, 4.46, 43.42], [-9.99, -3.18, 43.39], [-8.2, -2.33, 42.02], [-10.0, -3.18, 40.64], [-7.3, -4.03, 40.63], [-9.1, -4.88, 39.27], [-7.3, -4.03, 37.89], [-10.0, -3.18, 37.88], [-8.18, -2.32, 36.48], [-9.97, -3.17, 35.13], [-7.32, 4.49, 35.1], [-9.26, -4.88, 33.68], [-7.38, -3.35, 32.35], [-2.86, -8.23, 32.4], [-3.71, -6.58, 44.66], [-5.5, -7.43, 43.42], [-4.61, -4.88, 43.39], [-2.81, -4.03, 42.02], [-4.61, -4.88, 40.64], [-9.1, -0.63, 40.63], [-3.71, -6.57, 39.27], [-9.1, -0.63, 37.89], [-4.61, -4.88, 37.88], [-2.81, -4.05, 36.51], [-4.66, -4.91, 35.15], [-5.46, -7.47, 35.11], [-3.64, -6.54, 33.73], [-8.61, -0.77, 32.35], [-4.95, -5.21, 32.46]], "largest_force_eV_per_A": 0.077}, "run_times": ["structure search with the learned potential PET-MAD and D3 (210 atoms): 500 s on 16 vCPUs (AMD EPYC).", "r²SCAN+rVV10 potentials and edges of a bulk crystal in our DFT code (8 atoms): 7 s on 16 vCPUs (Intel Xeon).", "HSE06 band edges of a bulk crystal in our DFT code (8 atoms): 13 s on 16 vCPUs (Intel Xeon).", "r²SCAN+rVV10 relaxation of a slab in our DFT code, 3 runs (90 to 210 atoms): 119 to 2,179 s each on 16 vCPUs (Intel Xeon).", "r²SCAN+rVV10 single point of a slab in our DFT code (210 atoms): 372 s on 60 vCPUs (Intel Xeon).", "r²SCAN+rVV10 single point of a slab in our DFT code, 2 runs (90 to 120 atoms): 127 to 219 s each on 16 vCPUs (Intel Xeon)."]}